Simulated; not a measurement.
{"series": "Wet etching by water, helped by NH₃, with 3 further water molecules: Ge–GeH₃, with OH or GeH₃ on the centre", "what_changes": "the number of GeH₃ groups on the centre", "about": "These values are gathered from the members' own records, and the series may have further members that aren't given here. A pair of members is compared in the methods that have both. The methods disagree on it if two put it in opposite orders, each by more than any stated margin, and it's otherwise too close to tell if one is within that margin. Signs are counted likewise. A percentage is null where the mean size is within the margin. Agreement between methods doesn't show that they're right.", "quantities": [{"quantity": "the free-energy barrier at 25 °C, in kJ/mol, as the largest rise from the separate reactants, their complex or an intermediate", "methods_and_checks": ["Each cluster is a free molecule, whose name gives the bond that breaks after a dash, or as atoms 1 and 2 of its SMILES, and one step's rate isn't a film's etch rate. The functionals' values are def2-TZVPD single points by PySCF 2.15.1, in SMD water unless another continuum is named, on B3LYP-D4's structures, which a learned potential proposed, and with B3LYP-D4's vibrations. Any CCSD(T) is Psi4 1.11's DLPNO, with MP2's correction to the basis limit and ωB97M-V's solvation. The separate reactants are the cluster alone, and the etchant with its waters, each at 1 mol/L but for water, which is pure. Every method's barrier is along the path whose top is the lowest found by ωB97M-V, though it may start from a minimum beside that path, and every method's highest free energy is on that same path, which needn't be the lowest by the other methods. These calculations missed their check against measurements. ωB97M-V's barriers are 13 kJ/mol (17%) off on average for molecules in water, and order 49 of 53 clearly different pairs rightly, but its differences are about as far off as the measured ones are large. Against films' etch rates it's 27 kJ/mol (30%) off for Si, Ge and their compounds, and 44 (54%) too low for metals' oxides. It orders only 24 of 35 clear pairs of films rightly, and wrongly makes nitride faster than silica in dilute HF, and Ge slower than Si in H₂O₂.", "Water's own path also runs in such a bath, so a barrier above water's doesn't mean that this etchant slows the step."], "members": [{"member": "Ge(OH)₃–GeH₃", "note": "Associative.", "ωB97M-V": 112.0, "PBE0-D3(BJ)": 102.8, "r²SCAN-D4": 94.1, "LC-ωPBE-D3(BJ)": 116.7, "ωB97M-V in C-PCM": 102.8}, {"member": "Ge(GeH₃)(OH)₂–GeH₃", "note": "Associative.", "ωB97M-V": 105.8, "PBE0-D3(BJ)": 96.8, "r²SCAN-D4": 85.0, "LC-ωPBE-D3(BJ)": 109.4, "ωB97M-V in C-PCM": 98.3}, {"member": "Ge(GeH₃)₂(OH)–GeH₃", "note": "Associative.", "ωB97M-V": 118.0, "PBE0-D3(BJ)": 108.9, "r²SCAN-D4": 94.4, "LC-ωPBE-D3(BJ)": 119.8, "ωB97M-V in C-PCM": 119.2}, {"member": "Ge(GeH₃)₃–GeH₃", "note": "Direct.", "ωB97M-V": 152.9, "PBE0-D3(BJ)": 140.7, "r²SCAN-D4": 128.0, "LC-ωPBE-D3(BJ)": 153.7, "ωB97M-V in C-PCM": 156.4}], "agreement": {"margin": 4.0, "all methods": {"on_each_member's_sign": {"agree": 4, "disagree": 0}, "on_each_pair's_order": {"agree": 5, "disagree": 0, "too_close_to_tell": 1}}, "PBE0-D3(BJ) against ωB97M-V": {"on_each_member's_sign": {"agree": 4, "disagree": 0}, "on_each_pair's_order": {"agree": 6, "disagree": 0}, "mean_difference": -9.88, "mean_absolute_difference_as_percent_of_the_mean_size": 8.1, "mean_absolute_difference_in_changes_between_members_as_percent_of_their_mean_size": 6.6}, "r²SCAN-D4 against ωB97M-V": {"on_each_member's_sign": {"agree": 4, "disagree": 0}, "on_each_pair's_order": {"agree": 5, "disagree": 0, "too_close_to_tell": 1}, "mean_difference": -21.8, "mean_absolute_difference_as_percent_of_the_mean_size": 17.8, "mean_absolute_difference_in_changes_between_members_as_percent_of_their_mean_size": 16.2}, "LC-ωPBE-D3(BJ) against ωB97M-V": {"on_each_member's_sign": {"agree": 4, "disagree": 0}, "on_each_pair's_order": {"agree": 5, "disagree": 0, "too_close_to_tell": 1}, "mean_difference": 2.72, "mean_absolute_difference_as_percent_of_the_mean_size": 2.2, "mean_absolute_difference_in_changes_between_members_as_percent_of_their_mean_size": 9.2}, "ωB97M-V in C-PCM against ωB97M-V": {"on_each_member's_sign": {"agree": 4, "disagree": 0}, "on_each_pair's_order": {"agree": 6, "disagree": 0}, "mean_difference": -3.0, "mean_absolute_difference_as_percent_of_the_mean_size": 4.4, "mean_absolute_difference_in_changes_between_members_as_percent_of_their_mean_size": 31.8}}}, {"quantity": "the path's highest free energy above the separate reactants at 25 °C, in kJ/mol", "methods_and_checks": ["Each cluster is a free molecule, whose name gives the bond that breaks after a dash, or as atoms 1 and 2 of its SMILES, and one step's rate isn't a film's etch rate. The functionals' values are def2-TZVPD single points by PySCF 2.15.1, in SMD water unless another continuum is named, on B3LYP-D4's structures, which a learned potential proposed, and with B3LYP-D4's vibrations. Any CCSD(T) is Psi4 1.11's DLPNO, with MP2's correction to the basis limit and ωB97M-V's solvation. The separate reactants are the cluster alone, and the etchant with its waters, each at 1 mol/L but for water, which is pure. Every method's barrier is along the path whose top is the lowest found by ωB97M-V, though it may start from a minimum beside that path, and every method's highest free energy is on that same path, which needn't be the lowest by the other methods. These calculations missed their check against measurements. ωB97M-V's barriers are 13 kJ/mol (17%) off on average for molecules in water, and order 49 of 53 clearly different pairs rightly, but its differences are about as far off as the measured ones are large. Against films' etch rates it's 27 kJ/mol (30%) off for Si, Ge and their compounds, and 44 (54%) too low for metals' oxides. It orders only 24 of 35 clear pairs of films rightly, and wrongly makes nitride faster than silica in dilute HF, and Ge slower than Si in H₂O₂.", "Water's own path also runs in such a bath, so a barrier above water's doesn't mean that this etchant slows the step."], "members": [{"member": "Ge(OH)₃–GeH₃", "ωB97M-V": 112.0, "PBE0-D3(BJ)": 102.8, "r²SCAN-D4": 94.1, "LC-ωPBE-D3(BJ)": 116.7, "ωB97M-V in C-PCM": 102.8}, {"member": "Ge(GeH₃)(OH)₂–GeH₃", "ωB97M-V": 105.8, "PBE0-D3(BJ)": 96.8, "r²SCAN-D4": 85.0, "LC-ωPBE-D3(BJ)": 109.4, "ωB97M-V in C-PCM": 98.3}, {"member": "Ge(GeH₃)₂(OH)–GeH₃", "ωB97M-V": 118.0, "PBE0-D3(BJ)": 108.9, "r²SCAN-D4": 94.4, "LC-ωPBE-D3(BJ)": 119.8, "ωB97M-V in C-PCM": 119.2}, {"member": "Ge(GeH₃)₃–GeH₃", "ωB97M-V": 152.9, "PBE0-D3(BJ)": 140.7, "r²SCAN-D4": 128.0, "LC-ωPBE-D3(BJ)": 153.7, "ωB97M-V in C-PCM": 156.4}], "agreement": {"margin": 4.0, "all methods": {"on_each_member's_sign": {"agree": 4, "disagree": 0}, "on_each_pair's_order": {"agree": 5, "disagree": 0, "too_close_to_tell": 1}}, "PBE0-D3(BJ) against ωB97M-V": {"on_each_member's_sign": {"agree": 4, "disagree": 0}, "on_each_pair's_order": {"agree": 6, "disagree": 0}, "mean_difference": -9.88, "mean_absolute_difference_as_percent_of_the_mean_size": 8.1, "mean_absolute_difference_in_changes_between_members_as_percent_of_their_mean_size": 6.6}, "r²SCAN-D4 against ωB97M-V": {"on_each_member's_sign": {"agree": 4, "disagree": 0}, "on_each_pair's_order": {"agree": 5, "disagree": 0, "too_close_to_tell": 1}, "mean_difference": -21.8, "mean_absolute_difference_as_percent_of_the_mean_size": 17.8, "mean_absolute_difference_in_changes_between_members_as_percent_of_their_mean_size": 16.2}, "LC-ωPBE-D3(BJ) against ωB97M-V": {"on_each_member's_sign": {"agree": 4, "disagree": 0}, "on_each_pair's_order": {"agree": 5, "disagree": 0, "too_close_to_tell": 1}, "mean_difference": 2.72, "mean_absolute_difference_as_percent_of_the_mean_size": 2.2, "mean_absolute_difference_in_changes_between_members_as_percent_of_their_mean_size": 9.2}, "ωB97M-V in C-PCM against ωB97M-V": {"on_each_member's_sign": {"agree": 4, "disagree": 0}, "on_each_pair's_order": {"agree": 6, "disagree": 0}, "mean_difference": -3.0, "mean_absolute_difference_as_percent_of_the_mean_size": 4.4, "mean_absolute_difference_in_changes_between_members_as_percent_of_their_mean_size": 31.8}}}]}